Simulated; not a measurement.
{"series": "Core-level shifts of Cl in zinc-blende ZnS", "what_changes": "its site, its partner and the charge", "about": "These values are gathered from the members' own records, and the series may have further members that aren't given here. A pair of members is compared in the methods that have both. The methods disagree on it if two put it in opposite orders, each by more than any stated margin, and it's otherwise too close to tell if one is within that margin. Signs are counted likewise. A percentage is null where the mean size is within the margin. Agreement between methods doesn't show that they're right.", "quantities": [{"quantity": "its Cl 2p shift, against the line of Cl_S(+1) in the same crystal, in eV", "methods_and_checks": ["Each is a ΔSCF shift in VASP, with a whole core hole, on r²SCAN's structure in a cell of 216 sites, and is positive for a higher binding energy. A small v is a vacancy. This method missed its lab check: r²SCAN's shifts of hosts' atoms were a mean 56% off those measured for the same bonds at surfaces, at interfaces and in films, mostly too large at charged defects and too small at neutral ones, and its shifts of guests were 89% off. That of Si–H in silicon had the wrong sign, and no metal's line was checked."], "members": [{"member": "Ag_Zn–Cl_S(0)", "note": "The Cl has 3 Zn at 2.47 Å and 1 Ag at 2.83 Å.", "r²SCAN": -0.56, "HSE06": -0.58, "PBEsol": -0.53}, {"member": "Cl_S–H_i(0)", "note": "The Cl has 4 Zn at 2.36 to 2.79 Å.", "r²SCAN": -1.09, "HSE06": -1.11, "PBEsol": -1.03}, {"member": "Cl_S–Na_Zn(0)", "note": "The Cl has 3 Zn at 2.50 Å and 1 Na at 2.55 Å.", "r²SCAN": -0.39, "HSE06": -0.41, "PBEsol": -0.38}, {"member": "Cl_S–v_S(+1)", "note": "The Cl has 4 Zn at 2.50 to 2.85 Å.", "r²SCAN": -0.26, "HSE06": -0.27, "PBEsol": -0.24}, {"member": "Cl_S–v_Zn(-1)", "note": "The Cl has 3 Zn at 2.44 Å.", "r²SCAN": -1.04, "HSE06": -1.07, "PBEsol": -0.97}], "agreement": {"margin": 0.1, "all methods": {"on_each_member's_sign": {"agree": 5, "disagree": 0}, "on_each_pair's_order": {"agree": 9, "disagree": 0, "too_close_to_tell": 1}}, "HSE06 against r²SCAN": {"on_each_member's_sign": {"agree": 5, "disagree": 0}, "on_each_pair's_order": {"agree": 9, "disagree": 0, "too_close_to_tell": 1}, "mean_difference": -0.02, "mean_absolute_difference_as_percent_of_the_mean_size": 3.0, "mean_absolute_difference_in_changes_between_members_as_percent_of_their_mean_size": 1.7}, "PBEsol against r²SCAN": {"on_each_member's_sign": {"agree": 5, "disagree": 0}, "on_each_pair's_order": {"agree": 9, "disagree": 0, "too_close_to_tell": 1}, "mean_difference": 0.038, "mean_absolute_difference_as_percent_of_the_mean_size": 5.7, "mean_absolute_difference_in_changes_between_members_as_percent_of_their_mean_size": 6.9}}}]}